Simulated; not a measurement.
{"reaction": "TiF4 + SnCl4 → TiClF3 + SnCl3F", "what": "Exchange of ligands in the gas: F on Ti changes places with Cl on the Sn of SnCl4.", "about": "One reaction of two uncharged molecules in the gas. The first is a precursor for atomic layer or chemical vapour deposition, a fragment of one or the product of its earlier exchanges, and the other a co-reactant, etchant, by-product or radical that it may meet. Such reactions run where doses overlap, and are only analogues of those on a surface. The reaction was listed by rule, so the same pair may react faster in another way, and its molecules may never have been made. Each is taken as a monomer, though some, such as BH3 and many of Al's, dimerise. Formulas show which atoms are joined, and no multiple bonds.", "method": {"program": "PySCF 2.15.1, in Gaussian basis sets with density fitting. Elements beyond Kr have scalar-relativistic core potentials, and lighter ones no relativity.", "search": "The learned potential OrbMol-v2 searched each molecule's shapes, conformers and spins. It sought the path from random guesses with the bonds half made, and by drawing the free molecules together, and followed each saddle down on both sides. Isomers of one complex are taken to interconvert freely.", "structures": "The lowest few forms of each molecule and the lowest path's saddles were relaxed in ωB97X-D3(BJ), in def2-TZVP with def2-SVP on C and H. So were that path's intermediates, and the reactants' complex and the deepest one where the potential binds them by over 34 kJ/mol, in one whole spin. That functional also gave the harmonic vibrations (by finite differences), the dipoles, the Mayer bond orders and the Hirshfeld charges, whose free atoms are spherical, spin-restricted Hartree–Fock ones.", "energies": "Single points on those structures in def2-TZVPD, with no counterpoise correction. ωB97M-V is the main method, and each molecule has the spin that is lowest in it. Open shells are unrestricted, and so is a singlet saddle, pair's complex or molecule with a partly filled d shell, where ωB97X-D3(BJ) finds that lower. Those states were tested for stability only in that functional, from which the others start. The d⁰ molecules of Cr, Ru and Os were tested too, unless a doubt says otherwise, but are taken as open shells only where all four functionals prefer that by 8 kJ/mol or more, since exact exchange favours it. Other singlet molecules are restricted and untested. r²SCAN has no exact exchange, and usually puts barriers too low. Spin–orbit coupling is left out, but for the levels of free O, OH and halogen atoms, which are from separate first-order PBE0 runs in our DFT code.", "CCSD(T)": "On restricted Hartree–Fock orbitals with a frozen core, in def2-TZVPP, plus MP2's change on going to def2-QZVPP. It isn't extrapolated to a complete basis. Transition metals' outer s and p shells, and the d shells of Ga to Br and In to I, are correlated in these valence bases with no counterpoise correction, which overbinds their saddles and complexes (by up to 26 kJ/mol, or 39%, in a few tests in MP2).", "thermal_terms": "Ideal gases at 1 bar, of rigid rotors with unscaled harmonic vibrations, each in one conformer. The entropy of modes under about 100 cm⁻¹ is damped by Grimme's formula. All the methods share these terms.", "rates": "Transition-state theory from the free reactants over each saddle, with Eckart's tunnelling. That is in series with their meeting, as hard spheres 5 Å across, and with the products' parting, by detailed balance with such a meeting (or for a single product, with its falling apart at kT/h). They're forward rates, in the limit of high pressure, with any complex in a steady state. An error of 10 kJ/mol changes one eightfold at 300 °C. The shared entropies' error can be tenfold too, and isn't in the spread."}, "known_errors": ["Against measurements on small molecules, ωB97M-V missed three of our five marks. Its reaction enthalpies are off by 7 kJ/mol on average (8%) in 27 cases with no transition metal, which passed, and by 20 (24%) in 14 with one, which missed. Its 16 rates of abstraction are off threefold on average, which passed. Its 12 other rates are off twentyfold, and their changes between like cases by 106%, which missed. The worst are its only two of transition metals: Ti(NMe2)4 with NH3 is ten million times too slow, for no known reason, and Fe(CO)4 with H2, which changes spin, 20,000 times too fast. Its 20 activation energies are off by 7 kJ/mol (42%), which missed. In that order CCSD(T), which lacks that Ti case, is off by 6%, 16%, elevenfold, eightfold and 21%. Four more cases have no calculated rate. Nearly all the rates are of silanes and germanes, and none is of Mo, W, Ru, Rh or Ir, nor of an exchange between centres, a silylation, an addition to an oxo or a transfer of O.", "In 47 random cases with a rate, most of them small, a separate search from other random starts gave one over ten times higher in 1 (2%), by 300,000 times, and over ten times lower in 2.", "DFT refines only the potential's lowest saddle for a stage, unless that fails. "], "molecules": {"TiF4": {"spin": "singlet", "reacting_bonds": ["Ti–F 1.74 Å, order 0.98"], "dipole_D": 0.0, "symmetry_number": 12}, "SnCl4": {"spin": "singlet", "reacting_bonds": ["Sn–Cl 2.28 Å, order 1.04"], "charges_e": ["Sn +0.56"], "dipole_D": 0.02, "symmetry_number": 12}, "TiClF3": {"spin": "singlet", "reacting_bonds": ["Ti–Cl 2.17 Å, order 1.12"], "dipole_D": 0.09, "symmetry_number": 3}, "SnCl3F": {"spin": "singlet", "reacting_bonds": ["Sn–F 1.89 Å, order 0.87"], "charges_e": ["Sn +0.65"], "dipole_D": 1.12, "symmetry_number": 3}}, "reaction_enthalpy_at_298_K_kJ_mol": {"ωB97M-V": 60.3, "PW6B95-D3(BJ)": 57.7, "PBE0-D3(BJ)": 60.3, "r²SCAN-D4": 54.4, "CCSD(T)": 54.8, "range": "5.9 kJ/mol, 10% of their mean size", "signs": "agree"}, "of_which_zero_point_kJ_mol": -0.2, "reaction_entropy_at_298_K_J_mol_K": 24.7, "ωB97M-V_reaction_free_energy_at_1_bar_kJ_mol": {"100 °C": 51.0, "200 °C": 48.3, "300 °C": 45.7, "400 °C": 43.0}, "paths": [{"whole_spin": "singlet", "tries": 192, "path": "The lowest found. A lower one may exist.", "stages": [{"saddle_between": "the reactants' complex and an intermediate with both the old and the new bonds, by descents in DFT", "imaginary_mode_cm-1": "32i", "enthalpy_over_the_free_reactants_at_298_K_kJ_mol": {"ωB97M-V": 27.6, "PW6B95-D3(BJ)": 27.3, "PBE0-D3(BJ)": 31.8, "r²SCAN-D4": 19.0, "CCSD(T)": 21.7, "range": "12.8 kJ/mol, 50% of their mean size", "signs": "agree"}, "of_which_zero_point_kJ_mol": 2.9, "entropy_at_298_K_J_mol_K": -155.8, "parting": ["Ti–F 2.02 Å, order 0.37", "Sn–Cl 2.55 Å, order 0.54"], "forming": ["Ti–Cl 2.39 Å, order 0.64", "Sn–F 2.06 Å, order 0.42"], "charge_on_the_first_reactants_atoms_e": -0.09, "structure_Å": "Ti 0.00 0.00 0.00; F 1.44 0.70 0.69; F -1.76 -0.17 -0.97; F -0.75 -0.62 1.43; F 0.68 -1.24 -1.00; Sn -2.42 1.32 -2.23; Cl -0.44 2.18 -0.88; Cl -3.28 3.43 -2.04; Cl -1.18 0.94 -4.09; Cl -4.37 0.13 -2.40"}, {"no_barrier": "On the potential the free products can fall together into an intermediate with both the old and the new bonds with no barrier. ωB97X-D3(BJ) single points at 18 places on that approach, from +1 to -50 kJ/mol over those molecules in their lowest spins, show none over 4 kJ/mol, though one between two of them wouldn't show, and that functional and basis tend to bind more than ωB97M-V does."}], "lowest_complexes_found": [{"what": "an intermediate with both the old and the new bonds", "enthalpy_over_the_free_reactants_at_298_K_kJ_mol": {"ωB97M-V": 27.9, "PW6B95-D3(BJ)": 27.5, "PBE0-D3(BJ)": 32.6, "r²SCAN-D4": 20.5, "range": "12.1 kJ/mol, 45% of their mean size", "signs": "agree"}, "entropy_at_298_K_J_mol_K": -142.9, "parting": ["Ti–F 2.08 Å, order 0.31", "Sn–Cl 2.65 Å, order 0.45"], "forming": ["Ti–Cl 2.34 Å, order 0.72", "Sn–F 2.01 Å, order 0.48"], "charge_on_the_first_reactants_atoms_e": -0.1}, {"what": "the products' complex", "enthalpy_over_the_free_reactants_at_298_K_kJ_mol": {"ωB97M-V": 22.2, "PW6B95-D3(BJ)": 21.1, "PBE0-D3(BJ)": 30.6, "r²SCAN-D4": 14.4, "range": "16.2 kJ/mol, 73% of their mean size", "signs": "agree"}, "entropy_at_298_K_J_mol_K": -139.0, "parting": ["Ti–F 2.17 Å, order 0.27", "Sn–Cl 4.34 Å, order 0.00"], "forming": ["Ti–Cl 2.17 Å, order 1.17", "Sn–F 1.98 Å, order 0.55"], "other_bonds_between_the_two": ["F–Sn 2.35 Å, order 0.22"], "charge_on_the_first_reactants_atoms_e": -0.14}]}], "rates": {"°C": [100, 200, 300, 400], "log10_rate_constant_cm3_per_molecule_and_s": {"ωB97M-V": [-18.5, -17.6, -16.9, -16.5], "PW6B95-D3(BJ)": [-18.5, -17.5, -16.9, -16.5], "PBE0-D3(BJ)": [-19.1, -18.0, -17.3, -16.8], "r²SCAN-D4": [-17.3, -16.6, -16.2, -15.8], "CCSD(T)": [-17.7, -16.9, -16.4, -16.0], "range": [1.8, 1.4, 1.1, 1.0]}, "ωB97M-V_log10_chance_per_collision": [-8.9, -8.0, -7.4, -7.0], "ωB97M-V_limited_at_300_°C_by": "a saddle", "ωB97M-V_tunnelling_factor_at_the_highest_saddle": [1.0, 1.0, 1.0, 1.0]}, "run_times": ["search over shapes, conformers and spins, with the learned potential OrbMol-v2, 4 runs (5 atoms): 13 to 18 s each on 4 vCPUs (AMD EPYC, Intel Xeon).", "ωB97X-D3(BJ) relaxations and vibrations, and single points in four functionals, in PySCF, 4 runs (5 atoms): 92 to 148 s each on 8 vCPUs (AMD EPYC, Intel Xeon).", "search for a reaction's path, with the learned potential OrbMol-v2, 2 runs (10 atoms): 132 to 179 s each on 16 vCPUs (AMD EPYC, Intel Xeon).", "ωB97X-D3(BJ) saddle search and vibrations, and single points in four functionals, in PySCF (10 atoms): 3,161 s on 16 vCPUs (Intel Xeon).", "ωB97X-D3(BJ) single points along a path, in PySCF (10 atoms): 489 s on 16 vCPUs (Intel Xeon).", "ωB97X-D3(BJ) relaxation of a complex, its vibrations, and single points in four functionals, in PySCF, 2 runs (10 atoms): 1,561 to 1,582 s each on 16 vCPUs (AMD EPYC, Intel Xeon).", "CCSD(T) in a triple-zeta basis, and MP2 in that and a quadruple-zeta one, in PySCF (10 atoms): 6,133 s on 32 vCPUs (Intel Xeon).", "CCSD(T) in a triple-zeta basis, and MP2 in that and a quadruple-zeta one, in PySCF, 4 runs (5 atoms): 162 to 310 s each on 8 vCPUs (AMD EPYC)."]}